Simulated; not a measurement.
{"formula": "NaTaS6", "space_group": "Cc", "property": "effective masses", "method": {"name": "r²SCAN without spin–orbit coupling or phonons, as the bare bands' conductivity masses, averaged over each edge's carriers at 300 K", "program": "The DFT code and BoltzTraP2 26.3.1"}, "notes": ["A carrier's mass is the harmonic mean over directions.", "The distance to the next band is the least at one k-point, among the states within 0.1 eV of the edge.", "Spin–orbit coupling on its heavy atoms can change the masses markedly.", "Coordinates of k are in the reciprocal axes of the conventional cell.", "The remaining notes are on the crystal's structure and ground state.", "The gap in r²SCAN is typically 20 to 30% too narrow, by our tests."], "caution": "Some of these results are doubtful; see the notes after them.", "values": {"electron_mass_mₑ": 4.1, "electron_masses_by_direction_mₑ": {"along c": 2.0, "along b": 7.5, "normal to the bc plane": 11}, "electron_density_of_states_mass_mₑ": 7.5, "effective_density_of_conduction_states_at_300_K_per_cm3": 5.1e+20, "conduction_bottom_at": "near k = (0.2, 0, 0.29)", "distance_to_the_next_conduction_band_eV": 0.02, "hole_mass_mₑ": 3.7, "hole_masses_by_direction_mₑ": {"along [10−1]": 1.8, "at 2° from [101]": 4.7, "along b": 18}, "hole_density_of_states_mass_mₑ": 5.5, "effective_density_of_valence_states_at_300_K_per_cm3": 3.3e+20, "valence_top_at": "near k = (0.53, 0, 0)", "distance_to_the_next_valence_band_eV": 0.05}, "structure": {"cell": {"a": 7.593, "b": 12.772, "c": 7.19, "beta": 97.61}, "sites": [["Na", "4a", 0, 0.1679, 0], ["Ta", "4a", 0.0108, 0.4858, 0.2502], ["S", "4a", 0.1074, 0.3625, 0.5162], ["S", "4a", 0.1588, 0.39, 0.0064], ["S", "4a", 0.2612, 0.0253, 0.4677], ["S", "4a", 0.314, 0.14, 0.28], ["S", "4a", 0.3348, 0.4707, 0.1974], ["S", "4a", 0.404, 0.1945, 0.8235]], "relaxed_in": "r²SCAN", "starting_structure": "a guess, made by putting other elements into another crystal's structure, and relaxing or resizing it with learned potentials"}, "ground_state": {"method": "r²SCAN", "program": "dft", "energy_above_hull_meV_per_atom": 10, "magnetic_order": "none"}, "notes_on_the_results": {"on_the_method": {"known_error": "We have no test on bands as narrow as its electrons' and holes', whose masses depend strongly on the functional, and whose real carriers often hop as small polarons."}}, "run_times": {"this_property": ["r²SCAN single point with band energies, 6 runs (16 atoms, 30 k-points): from 8 s (bands at 104 k-points) to 31 s (bands at 290 k-points) on 16 vCPUs, summing to 1.7 min.", "r²SCAN single point with band energies (16 atoms, 30 k-points, bands at 2 k-points): 13 s on 4 vCPUs (Intel Xeon).", "BoltzTraP2, band interpolation and Boltzmann transport (16 atoms, 8 bands, 669 irreducible k-points): 34 s on 4 vCPUs (Intel Xeon).", "Together these used 30 vCPU-minutes."]}}